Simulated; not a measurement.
{"formula": "Li4PoO5", "space_group": "P-1", "property": "effective masses", "method": {"name": "r²SCAN without spin–orbit coupling or phonons, as the bare bands' conductivity masses, averaged over each edge's carriers at 300 K", "program": "The DFT code and BoltzTraP2 26.3.1"}, "notes": ["A carrier's mass is the harmonic mean over directions.", "The distance to the next band is the least at one k-point, among the states within 0.1 eV of the edge.", "Spin–orbit coupling on its heavy atoms can change the masses markedly.", "Coordinates of k are in the reciprocal axes of the conventional cell.", "The remaining notes are on the crystal's structure and ground state.", "Nearly all the compounds of Po from which the hull is built are copies of like elements' compounds, so a missing competing phase is likelier than usual."], "caution": "Some of these results are doubtful; see the notes after them.", "structure": {"cell": {"a": 5.208, "b": 5.266, "c": 7.96, "alpha": 107.48, "beta": 102.16, "gamma": 101.25}, "sites": [["Li", "1a", 0, 0, 0], ["Li", "1f", 0.5, 0, 0.5], ["Li", "2i", 0.0745, 0.1877, 0.6792], ["Li", "2i", 0.2032, 0.3875, 0.3965], ["Li", "2i", 0.2679, 0.6144, 0.1165], ["Po", "2i", 0.3904, 0.7821, 0.7856], ["O", "2i", 0.0658, 0.6023, 0.8486], ["O", "2i", 0.1545, 0.8113, 0.5624], ["O", "2i", 0.2706, 0.0094, 0.2518], ["O", "2i", 0.359, 0.1746, 0.9523], ["O", "2i", 0.4521, 0.419, 0.6618]], "relaxed_in": "r²SCAN", "starting_structure": "a guess, made by putting other elements into another crystal's structure, with its cell estimated from like compounds, by learned potentials and a fit to DFT's volumes"}, "values": {"electron_mass_mₑ": 0.7, "electron_masses_by_direction_mₑ": {"at 25° from [11−1]": 0.57, "at 17° from [111]": 0.75, "at 21° from b": 0.86}, "electron_density_of_states_mass_mₑ": 0.68, "effective_density_of_conduction_states_at_300_K_per_cm3": 1.4e+19, "conduction_bottom_at": "Γ", "distance_to_the_next_conduction_band_eV": 1.12, "hole_mass_mₑ": 3.6, "hole_masses_by_direction_mₑ": {"at 13° from [110]": 2.1, "at 5° from [101]": 3.9, "at 31° from [1−10]": 11}, "hole_density_of_states_mass_mₑ": 6.4, "effective_density_of_valence_states_at_300_K_per_cm3": 4e+20, "valence_top_at": "near k = (0.33, 0.17, −0.11)", "distance_to_the_next_valence_band_eV": 0.0}, "ground_state": {"method": "r²SCAN", "program": "dft", "energy_above_hull_meV_per_atom": 0, "magnetic_order": "none"}, "notes_on_the_results": {"notes": ["The remaining notes are on the crystal's structure and ground state.", "Spin–orbit coupling narrows the gap in r²SCAN little, if at all. In our tests on such compounds of Pb, Bi or Po, that gap was typically 20 to 30% narrower than HSE06's, which may itself be too wide."], "on_the_method": {"known_error": "We have no test on bands as narrow as its holes', whose masses depend strongly on the functional, and whose real carriers often hop as small polarons, while in our tests the electrons' masses of 12 semiconductors were 8% off HSE06's."}}, "run_times": {"this_property": ["r²SCAN single point with band energies, 5 runs (20 atoms, 60 k-points): from 12 s (bands at 261 k-points) to 33 s (bands at 320 k-points) on 16 vCPUs, summing to 2.1 min.", "r²SCAN single point with band energies (20 atoms, 60 k-points, bands at 1 k-point): 27 s on 4 vCPUs (Intel Xeon).", "BoltzTraP2, band interpolation and Boltzmann transport (20 atoms, 7 bands, 678 irreducible k-points): 17 s on 4 vCPUs (AMD EPYC).", "Together these used 37 vCPU-minutes."]}}